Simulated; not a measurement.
{"formula": "Ra2SrRuO6", "space_group": "Fm-3m", "property": "plasma frequency and Fermi velocity", "method": {"name": "r²SCAN", "program": "The DFT code and BoltzTraP2 26.3.1", "known_error": "In our tests on 28 metals, its plasma frequencies missed the measured ones by 13% in the median and were mostly too high, most of all in the magnets Fe and FeSn, at 1.7 and 2.6 times the measured."}, "notes": ["BoltzTraP2 interpolated the bands from 208 irreducible k-points. The sums over the Fermi surface are at 300 K, without spin–orbit coupling, averaged over magnetic domains. The plasma frequency is Drude's, unscreened. All electrons are taken to have one mean free path λ, which isn't calculated. Correlations that make electrons heavier are left out.", "These are the figures of the magnetic order that is given, and can change much with that order.", "The remaining notes are on the crystal's structure and ground state.", "Nearly all the compounds of Ra from which the hull is built are copies of like elements' compounds, so a missing competing phase is likelier than usual.", "Without a U, r²SCAN can turn an insulating oxide or halide with moments into a metal.", "The magnetic orders were compared without spin–orbit coupling, which is strong on Ru, and can change which is lowest.", "r²SCAN can give a metal moments that are too large, or that the real one lacks, and can choose the wrong order."], "caution": "Some of these results are doubtful; see the notes after them.", "values": {"plasma_frequency_eV": 0.74, "rms_fermi_velocity_1e5_m_per_s": 0.87, "resistivity_times_mean_free_path_1e-16_ohm_m2": 91.3}, "structure": {"cell": {"a": 8.627}, "sites": [["Ra", "8c", 0.25, 0.25, 0.25], ["Sr", "4a", 0, 0, 0], ["Ru", "4b", 0.5, 0.5, 0.5], ["O", "24e", 0.2778, 0, 0]], "relaxed_in": "r²SCAN", "starting_structure": "a guess, made by putting other elements into another crystal's structure, with its cell estimated from like compounds, by learned potentials and a fit to DFT's volumes"}, "ground_state": {"method": "r²SCAN", "program": "dft", "energy_above_hull_meV_per_atom": 0, "magnetic_order": "antiferromagnetic"}, "notes_on_the_results": {"notes": ["On their own k-mesh, these sums have 0.44 states per eV and atom at the Fermi level.", "A plasma frequency under 0.2 eV may be mostly the k-mesh's noise.", "The remaining notes are on the crystal's structure and ground state.", "The Ru ions lie on a symmetry axis and, by a rough count from the net moment, may have their d level partly filled. Uniform strains that split it led to no clearly lower state, but no run started from a Jahn–Teller distortion that alternates from ion to ion. So r²SCAN could have missed a gap that needs such a distortion, or an order of the orbitals or charges.", "In its magnetic order, a distortion strains the crystal by up to 0.5% and shifts atoms by up to 0.02 Å, which is averaged out in the structure that is given."]}, "run_times": {"this_property": ["r²SCAN single point with band energies, 5 runs (20 atoms, 256 k-points, spin-polarised): from 28 s (bands at 35 k-points) to 2.4 min (bands at 320 k-points) on 16 vCPUs (Intel Xeon), summing to 7.5 min.", "BoltzTraP2, band interpolation and Boltzmann transport, 3 runs (20 atoms, 6 bands): from 3 s (35 irreducible k-points) to 3 s (208 irreducible k-points) on 4 vCPUs (AMD EPYC), summing to 9 s.", "Together these used 2.0 vCPU-hours."]}}